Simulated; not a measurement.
{"formula": "Rb3(B12H12)At", "space_group": "R-3m", "property": "orbital make-up of the electronic states", "method": {"name": "r²SCAN, with Löwdin's projections of the states", "program": "our DFT code", "known_error": "In our tests on 61 crystals, our DFT code and VASP agreed within 0.05 eV on a centre and 1 point on a share nine times in ten, but another choice of orbitals often changes a share by 10 to 60% of itself, and typically moves a centre by 0.1 eV, or by 0.3 for an early metal's d and 0.7 for a metal's p."}, "notes": ["Our DFT code projects the states on free atoms' orbitals, made orthogonal by Löwdin's method, and our own script averages over energy, so counts and shares are approximate.", "A shell's centre is the mean energy of the middle 80% of its filled states, over all its element's atoms, and its marks are the means around their 10% and 90% points. Its count includes its share of the bonds, so a formally empty shell has one too.", "Energies are from the valence-band top, and states are counted down to −12 eV, or −17 for Rb 4p, B 2p and At 6p. A shell may have gaps between its marks, so its centre is a mean and needn't be a level. Weight in a distant band can pull a mark far out, and the centre too.", "The shares of the highest filled and the lowest empty state are means over any states that are degenerate with them. Those within 0.3 eV can differ, since a flatter band nearby can outweigh that state.", "These states are calculated without spin–orbit coupling, which would split At 6p and Rb 4p.", "The remaining notes are on the crystal's structure and ground state.", "Nearly all the compounds of At from which the hull is built are copies of like elements' compounds, so a missing competing phase is likelier than usual.", "Spin–orbit coupling, left out unless a result names it, is strong in At. In our r²SCAN tests it raised four astatides' formation energies by 0.2 eV per At atom, lowered KAtF₄'s by as much, and narrowed the astatides' gaps by up to 0.9 eV.", "The gap in r²SCAN is typically 20 to 30% too narrow, by our tests.", "With spin–orbit coupling a gap in r²SCAN is usually too narrow, so it needn't be nearer the real one than the gap without."], "caution": "Some of these results are doubtful; see the notes after them.", "values": {"filled_shells": {"Rb 4p": {"electrons_per_atom": 6.0, "centre_eV": -9.76, "lower_mark_eV": -9.9, "upper_mark_eV": -9.6}, "B 2p": {"electrons_per_atom": 2.4, "centre_eV": -3.11, "lower_mark_eV": -8.6, "upper_mark_eV": -1.0}, "H 1s": {"electrons_per_atom": 1.0, "centre_eV": -3.33, "lower_mark_eV": -6.5, "upper_mark_eV": -1.2}, "At 6p": {"electrons_per_atom": 5.7, "centre_eV": -0.26, "lower_mark_eV": -0.8, "upper_mark_eV": -0.1}}, "shares_within_0.3_eV_of_the_valence_band_top_percent": {"At 6p": 89, "B 2p": 5, "H 1s": 2, "the rest": 4}, "shares_within_0.3_eV_of_the_conduction_band_bottom_percent": {"H 1s": 9, "B 2p": 7, "At 6p": 1, "the rest": 84}, "shares_of_the_highest_filled_state_percent": {"At 6p": 94, "B 2p": 4, "the rest": 2}, "shares_of_the_lowest_empty_state_percent": {"H 1s": 8, "B 2p": 7, "the rest": 85}}, "structure": {"cell": {"a": 10.507, "c": 11.559}, "sites": [["Rb", "9d", 0.5, 0, 0.5], ["B", "18h", 0.0563, 0.9437, 0.3837], ["B", "18h", 0.0912, 0.9088, 0.5275], ["H", "18h", 0.0964, 0.9036, 0.3015], ["H", "18h", 0.1559, 0.8441, 0.5478], ["At", "3a", 0, 0, 0]], "relaxed_in": "r²SCAN", "starting_structure": "a guess, made by putting other elements into another crystal's structure, with its cell estimated from like compounds, by learned potentials and a fit to DFT's volumes"}, "ground_state": {"method": "r²SCAN", "program": "our DFT code", "energy_above_hull_meV_per_atom": 6, "magnetic_order": "none"}, "notes_on_the_results": {"notes": ["The highest energy at which Rb 4p holds most of the states is −9.50 eV, and the next band begins 3.40 eV above that.", "The rest of the states lies in shells that aren't named, such as most elements' outer s, or in no orbital, as between the atoms. At the conduction-band bottom it is so large that the named shells are a poor description. Most metals' empty p shells aren't projected on, so their neighbours' counts and shares take in part of that weight."]}, "run_times": {"this_property": ["Our DFT code, r²SCAN single point with density of states (28 atoms, 4×4×4 k-mesh, 8×8×8 k-mesh for the density of states): 29 s on 16 vCPUs (Intel Xeon)."]}}